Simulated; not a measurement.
{"formula": "NaRa3RuO6", "space_group": "R-3c", "property": "magnetic ground state among collinear orders", "method": {"name": "r²SCAN", "program": "dft", "known_error": "On insulators without a U in our tests, it told rightly whether a magnet has a net moment or is an antiferromagnet in 124 of 135, missed measured ordered moments by 0.4 μB on average, and gave an order to 9 of 22 that really have none."}, "notes": ["The moments are spins alone, and a site's is that within a sphere whose radius is about 0.4 of its atom's shortest bond. That holds only a third to three quarters of a 4d or 5d ion's spin.", "The values with spin–orbit coupling rest on a further run, with no atom moved and the spins started along c. All the others leave it out.", "Nearly all the compounds of Ra from which the hull is built are copies of like elements' compounds, so a missing competing phase is likelier than usual.", "The magnetic orders were compared without spin–orbit coupling, which is strong on Ru, and can change which is lowest."], "caution": "Some of these results are doubtful; see the notes after them.", "structure": {"cell": {"a": 10.407, "c": 12.053}, "sites": [["Na", "6a", 0, 0, 0.25], ["Ra", "18e", 0.3556, 0, 0.25], ["Ru", "6b", 0, 0, 0], ["O", "36f", 0.015, 0.1615, 0.4025]], "relaxed_in": "r²SCAN", "starting_structure": "a guess, made by putting other elements into another crystal's structure, with its cell estimated from like compounds, by learned potentials and a fit to DFT's volumes"}, "values": {"magnetic_order": "antiferromagnetic", "kind_of_order_is_decided_in_this_method": true, "net_moment_μB_per_formula_unit": 0.0, "site_moments_μB": {"Ru": [1.59, -1.59], "O": [0.11, -0.11]}, "with_spin_orbit": {"sizes_of_spin_moments_μB": {"Ru": 1.59}}, "without_it_on_the_same_k_points": {"sizes_of_spin_moments_μB": {"Ru": 1.59}}, "list_of_orders": [{"order": "the ground state's order (spins opposed in all of the Ru–Ru pairs at 6.03 Å, all at 6.34 Å and none at 7.23 Å)", "energy_meV_per_magnetic_atom": -13.7}, {"order": "spins opposed in all of the Ru–Ru pairs at 6.03 Å, 1/3 at 6.34 Å and 2/3 at 7.23 Å", "energy_meV_per_magnetic_atom": -8.8}, {"order": "spins opposed in half of the Ru–Ru pairs at 6.03 Å, half at 6.34 Å and 1/3 at 7.23 Å", "energy_meV_per_magnetic_atom": -6.7}, {"order": "spins opposed in half of the Ru–Ru pairs at 6.03 Å, half at 6.34 Å and all at 7.23 Å", "energy_meV_per_magnetic_atom": -6.0}, {"order": "parallel spins", "energy_meV_per_magnetic_atom": 0}]}, "ground_state": {"method": "r²SCAN", "program": "dft", "energy_above_hull_meV_per_atom": 0}, "notes_on_the_results": {"notes": ["By their coarse meshes of k-points, the list's energies can be several meV off.", "Spins are opposed in all of the Ru–Ru pairs at 6.03 Å and in all at 6.34 Å. The spins form alternating (101) layers, 3.6 Å apart. With its spins parallel, the net moment is 3.00 μB per formula unit, which counts the spin outside the spheres too.", "This is the lowest state found from seven collinear starts. The list's distances and energies, per Ru, are from rougher runs with fewer k-points, on the structure relaxed from parallel spins. With the full k-points, and relaxed only where that promised a gain, this state lies 13.6 meV per Ru below parallel spins. Relaxing this order promised next to no gain, so its structure is the one to which the parallel start relaxed. The list leaves out further states, from −3.8 up.", "Without a U, the gap in r²SCAN of a compound with moments on an open d shell can be several times too narrow."]}}